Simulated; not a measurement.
{"material": "Fm-3m ZrN(100) on R-3m NaLuS₂(0001)", "family": "metals on semiconductors and insulators", "design": {"substrate": "NaLuS2", "film": "ZrN", "fit": 1}, "method": "One abrupt interface between two stoichiometric slabs in vacuum, at 0 K, with the film strained to the substrate. Indices are on the axes of each space group's standard setting. Each crystal was relaxed beforehand in r²SCAN+rVV10 in VASP. The learned potential PET-MAD ranked its faces and endings, and with D3 chose the arrangement, and but for magnetic metals and some other magnets set the film's thinning and inner displacements and each slab's far face, which DFT holds as they are. r²SCAN+rVV10 in our DFT code (PAW, 480 eV, dipole correction) relaxed up to 6 Å on each side of the interface, and the same atoms of each slab alone, for up to three pairs of endings. The values are those of the pair with the highest work of separation less the cost of its two cuts, which is the potential's less what the bare slabs gain in DFT. Band edges are those of the unstrained bulk crystals in HSE06, plus any spin–orbit shift from r²SCAN in VASP, lined up by the atoms' potentials in each slab's middle, and followed to the interface along any field there.", "check_against_measurements": {"summary": "The barriers were compared with published measurements on 249 pairs, whatever face was measured and with a pair's two barriers related by its measured gap, and were 0.45 eV off for electrons and 0.53 for holes (root mean square), with the largest misses on wide gaps. Their differences between two substrates under one metal beat predicting none, though for electrons only narrowly without the gaps of over 5 eV, but those between two metals on one substrate didn't: they were 0.44 eV off against 0.38, though 70% of those measured at 0.2 eV or more had the right sign. The works were compared with those of 62 pairs, mostly from liquid drops on ceramics or glass and then raised by 28% (the median by which the solid metals' calculated surface energies exceed their liquids' measured surface tensions), and were 0.76 J/m² too high on average, most of all on nitrides, SiC and diamond, and their differences were worse than predicting none (1.04 against 0.54 J/m²). The dipole is unchecked. Where two metals' barriers were calculated to differ by 0.65 eV or more, the measured difference was typically a third of that, so a ranking of metals is the calculation's, and may not hold in real contacts. The 25 electron barriers that were calculated at 0.6 eV or less, with 1.5 eV or more for holes, were 0.5 eV too low on average. About a fifth of the library was added after this comparison: most of its magnets, ordered alloys and semimetals, every crystal of over 24 atoms, and those with Pr, Nd or a noble gas. Eleven electron barriers with those metals, seven of them Cr's, were then 0.77 eV off, or 0.43 without Cr on BN, which was 2.2 eV too low. Three more were stopped unfinished.", "properties": {"electron barrier": {"bar": "missed, with an error in a change of substrate of 0.63 eV, against a bar of 0.40 and 1.31 for predicting no change", "least_change_taken_as_resolved": "0.65 eV"}, "hole barrier": {"bar": "missed, with an error in a change of substrate of 0.80 eV, against a bar of 0.40 and 1.71 for predicting no change", "least_change_taken_as_resolved": "0.8 eV"}}, "failed": {"a barrier's change between two metals on one substrate": "an error of 0.44 eV, against a bar of 0.40 and 0.38 for predicting no change", "work of separation": "an error in a change of 1.04 J/m², against a bar of 0.45 and 0.54 for predicting no change"}}, "known_limit": "Against measurements of liquid metals on crystals with a gap, this method's works of separation did worse than predicting no change. They are those of ideal, clean faces, and can be many times the measured ones, above all on diamond, SiC and nitrides. Where our DFT code holds a lanthanide's 4f shell in the core, it uses pslibrary's PAW files with an added f projector. That projector was set by agreement with VASP, so a repeat in VASP isn't wholly independent.", "warnings": ["The 4f electrons of Lu are held in the core, as for a trivalent atom, by pslibrary's PAW files with an added f projector that was set by agreement with VASP.", "Nothing tests how far the two crystals would react in time, or whether this interface could be grown. Other faces, endings or oxygen contents can give very different values."], "caution": "Some of these results are doubtful; see the notes after them.", "substrate": {"formula": "NaLuS2", "space_group": "R-3m", "lattice_lengths_A": [3.865, 3.865, 19.616], "face": "(0001)", "cells_in_the_ending": 2, "outer_planes_before_relaxing": "Na, S₂ at 1.8 Å", "on_the_relaxed_bare_face": "each element's outermost atom lies at a depth of 0.0 Å for Na, 1.4 Å for S and 2.9 Å for Lu", "hse06_gap_eV": 3.25, "r2scan_rvv10_gap_without_spin_orbit_coupling_eV": 2.73, "spin_orbit_coupling_included": true, "bare_ionisation_energy_eV": 3.45, "bare_electron_affinity_eV": 0.2}, "film": {"formula": "ZrN", "space_group": "Fm-3m", "lattice_lengths_A": [4.58, 4.58, 4.58], "face": "(100)", "cells_in_the_ending": 1, "outer_planes_before_relaxing": "ZrN, ZrN at 2.3 Å", "on_the_relaxed_bare_face": "each element's outermost atom lies at a depth of 0.0 Å for N and 0.2 Å for Zr", "note": "The lattice lengths are the unstrained crystal's, and the bare levels the strained film's.", "bare_work_function_eV": 2.21}, "fit": "10 cells of ZrN(100) on 8 of NaLuS₂(0001), with [011] along [1-100], in 103.5 Å² and 216 atoms; the film is strained by +3.4% and −4.5% in the plane and +0.3% along its normal", "values": {"electron_barrier_eV": 0.55, "hole_barrier_eV": 2.7, "work_of_separation_J_per_m2": 0.55, "shortest_distance_across_A": 2.3, "interface_dipole_eV": 1.46}, "standard_errors": {}, "definitions": {"electron_barrier_eV": "The substrate's conduction edge less the Fermi level.", "hole_barrier_eV": "The Fermi level less the substrate's valence edge.", "work_of_separation_J_per_m2": "The energy to part the interface into two relaxed slabs, with the film still strained.", "shortest_distance_across_A": "The shortest distance between an atom of the substrate and one of the film.", "interface_dipole_eV": "How far joining raises the film's levels against the substrate's, from where a common vacuum level puts them."}, "search": ["the learned potential PET-MAD, with D3's dispersion, relaxed 32 placings, and has a work of separation of 0.70 J/m² for this one", "NaLuS₂(0001) is made neutral by a partly filled outer plane, and ends, before relaxing and in 2 cells of its face, in Na, S₂ at 1.8 Å", "ZrN ends, before relaxing and in one cell of its face, in ZrN, ZrN at 2.3 Å"], "other_endings": [], "bonding": "shortest distance across 2.30 Å (N–Na, the film's atom first); contacts within 1.17 times their covalent radii and 0.7 Å of both atoms' shortest: N–Na 3.9 per nm² at 2.30–2.46 Å, Zr–Na 3.9 per nm² at 2.91–3.10 Å", "structure": {"cell_A": [[-5.797, -3.347, 0.0], [7.73, -13.388, 0.0], [0.0, 0.0, 46.08]], "symbols": "Na S S Lu Lu S S Na Na S S Lu Lu S S Na Na S S Lu Lu S S Na Na S S Lu Lu S S Na Na S S Lu Lu S S Na Na S S Lu Lu S S Na Na S S Lu Lu S S Na Na S S Lu Lu S S Na Na S S Lu Lu S S Na Na S S Lu Lu S S Na Na S S Lu Lu S S Na Na S S Lu Lu S S Na Zr N Zr N Zr N Zr N Zr N Zr N Zr N Zr N Zr N Zr N Zr N Zr N Zr N Zr N Zr N Zr N Zr N Zr N Zr N Zr N Zr N Zr N Zr N Zr N Zr N Zr N Zr N Zr N Zr N Zr N Zr N Zr N Zr N Zr N Zr N Zr N Zr N Zr N Zr N Zr N Zr N Zr N Zr N Zr N Zr N Zr N Zr N Zr N Zr N Zr N Zr N Zr N Zr N Zr N Zr N Zr N Zr N Zr N Zr N Zr N", "substrate_atoms": 96, "positions_from_the_learned_potential_A": [[1.91, -10.06, 6.84], [-0.01, -11.16, 8.25], [1.94, -7.81, 8.21], [3.88, -8.92, 9.71], [-0.02, -8.94, 9.74], [1.94, -10.03, 11.21], [3.85, -6.7, 11.21], [1.93, -7.81, 12.99], [-0.0, -11.16, 12.99], [-0.0, -8.93, 14.78], [3.86, -8.93, 14.78], [-1.93, -10.04, 16.26], [1.93, -10.04, 16.26], [1.93, -7.81, 17.73], [-0.0, -11.16, 17.73], [3.86, -8.93, 19.53], [-0.0, -8.93, 19.53], [1.94, -10.04, 21.37], [3.87, -6.71, 21.31], [-0.01, -11.17, 22.82], [1.97, -7.8, 22.81], [3.93, -8.91, 24.36], [-0.08, -8.91, 24.29], [1.92, -9.94, 25.47], [-0.03, -6.71, 6.84], [-1.94, -7.81, 8.25], [0.0, -4.46, 8.21], [1.95, -5.57, 9.71], [-1.96, -5.59, 9.74], [0.01, -6.69, 11.21], [1.92, -3.35, 11.21], [0.0, -4.46, 12.99], [-1.93, -7.81, 12.99], [-1.93, -5.58, 14.78], [1.93, -5.58, 14.78], [-3.86, -6.69, 16.26], [0.0, -6.69, 16.26], [0.0, -4.46, 17.73], [-1.93, -7.81, 17.73], [1.93, -5.58, 19.53], [-1.93, -5.58, 19.53], [0.01, -6.69, 21.33], [1.93, -3.35, 21.28], [-1.95, -7.82, 22.76], [0.03, -4.45, 22.78], [1.99, -5.56, 24.29], [-2.01, -5.62, 24.28], [0.02, -6.6, 25.42], [-1.96, -3.36, 6.84], [-3.87, -4.46, 8.25], [5.8, -14.5, 8.21], [0.01, -2.22, 9.71], [3.84, -15.63, 9.74], [-1.92, -3.34, 11.21], [7.72, -13.4, 11.21], [-1.93, -1.12, 12.99], [-3.86, -4.46, 12.99], [-3.86, -2.23, 14.78], [0.0, -2.23, 14.78], [-5.8, -3.35, 16.26], [-1.93, -3.35, 16.26], [-1.93, -1.12, 17.73], [-3.86, -4.46, 17.73], [0.0, -2.23, 19.53], [-3.86, -2.23, 19.53], [-1.92, -3.34, 21.33], [7.72, -13.37, 21.31], [-3.89, -4.47, 22.76], [5.83, -14.48, 22.81], [0.05, -2.19, 24.28], [-3.9, -2.31, 24.29], [-1.84, -3.37, 25.41], [3.84, -13.4, 6.84], [1.92, -14.51, 8.25], [3.87, -11.15, 8.21], [5.81, -12.27, 9.71], [1.91, -12.28, 9.74], [3.88, -13.38, 11.21], [5.78, -10.05, 11.21], [3.86, -11.16, 12.99], [1.93, -14.5, 12.99], [1.93, -12.27, 14.78], [5.8, -12.27, 14.78], [-0.0, -13.39, 16.26], [3.86, -13.39, 16.26], [3.86, -11.16, 17.73], [1.93, -14.5, 17.73], [5.8, -12.27, 19.53], [1.93, -12.27, 19.53], [3.87, -13.38, 21.36], [-0.0, -13.39, 21.33], [1.91, -14.51, 22.82], [3.9, -11.14, 22.84], [5.84, -12.23, 24.36], [1.9, -12.29, 24.32], [3.95, -13.45, 25.47], [-2.83, -7.87, 39.05], [-2.15, -5.69, 39.24], [-0.61, -8.37, 36.86], [-2.83, -7.87, 36.89], [-2.83, -7.87, 34.58], [2.29, -6.69, 34.58], [-0.61, -8.37, 32.28], [-2.83, -7.87, 32.28], [-2.83, -7.86, 30.0], [-0.61, -8.37, 29.96], [-0.61, -8.43, 27.79], [-2.82, -7.87, 27.66], [-4.38, -5.19, 39.05], [-3.7, -3.01, 39.24], [-2.16, -5.69, 36.86], [-4.38, -5.19, 36.89], [-4.38, -5.19, 34.58], [0.74, -4.02, 34.58], [-2.15, -5.69, 32.28], [-4.38, -5.19, 32.28], [-4.38, -5.19, 30.0], [-2.15, -5.69, 29.94], [-2.19, -5.71, 27.76], [-4.37, -5.18, 27.66], [1.81, -15.9, 39.05], [2.48, -13.72, 39.24], [-3.7, -3.01, 36.86], [1.81, -15.9, 36.89], [1.81, -15.9, 34.58], [-0.8, -1.34, 34.58], [-3.7, -3.01, 32.28], [1.81, -15.9, 32.28], [1.8, -15.91, 30.01], [-3.7, -3.01, 29.96], [-3.76, -2.99, 27.79], [1.8, -15.88, 27.67], [0.26, -13.22, 39.05], [0.94, -11.04, 39.24], [2.48, -13.72, 36.86], [0.26, -13.22, 36.89], [0.26, -13.22, 34.58], [5.38, -12.05, 34.58], [2.48, -13.72, 32.28], [0.26, -13.22, 32.28], [0.24, -13.23, 30.03], [2.48, -13.72, 30.0], [2.43, -13.71, 27.87], [0.26, -13.22, 27.68], [-1.29, -10.54, 39.05], [-0.61, -8.37, 39.24], [0.94, -11.05, 36.86], [-1.29, -10.54, 36.89], [-1.28, -10.54, 34.58], [3.84, -9.37, 34.58], [0.94, -11.04, 32.28], [-1.28, -10.54, 32.28], [-1.3, -10.55, 30.01], [0.93, -11.05, 30.0], [0.91, -11.1, 27.87], [-1.28, -10.55, 27.68], [0.07, -6.19, 39.05], [0.74, -4.02, 39.24], [2.29, -6.7, 36.86], [0.07, -6.19, 36.89], [0.07, -6.19, 34.58], [-0.61, -8.37, 34.58], [2.29, -6.69, 32.28], [0.07, -6.19, 32.28], [0.06, -6.2, 29.98], [2.29, -6.69, 29.95], [2.32, -6.67, 27.78], [0.07, -6.2, 27.66], [-1.48, -3.51, 39.05], [-0.8, -1.34, 39.24], [0.74, -4.02, 36.86], [-1.48, -3.52, 36.89], [-1.48, -3.51, 34.58], [-2.15, -5.69, 34.58], [0.74, -4.02, 32.28], [-1.48, -3.51, 32.28], [-1.48, -3.52, 29.98], [0.74, -4.02, 29.96], [0.77, -4.0, 27.78], [-1.48, -3.51, 27.66], [4.7, -14.23, 39.05], [5.38, -12.05, 39.24], [-0.8, -1.34, 36.86], [4.71, -14.23, 36.89], [4.71, -14.22, 34.58], [-3.7, -3.01, 34.58], [-0.8, -1.34, 32.28], [4.71, -14.22, 32.28], [4.71, -14.22, 29.98], [-0.8, -1.34, 29.95], [-0.77, -1.32, 27.77], [4.69, -14.21, 27.64], [3.16, -11.55, 39.05], [3.84, -9.37, 39.24], [5.38, -12.05, 36.86], [3.16, -11.55, 36.89], [3.16, -11.55, 34.58], [2.48, -13.72, 34.58], [5.38, -12.05, 32.28], [3.16, -11.55, 32.28], [3.17, -11.54, 29.99], [5.38, -12.05, 29.95], [5.42, -12.03, 27.76], [3.16, -11.55, 27.63], [1.61, -8.87, 39.05], [2.29, -6.69, 39.24], [3.83, -9.37, 36.86], [1.61, -8.87, 36.89], [1.61, -8.87, 34.58], [0.94, -11.04, 34.58], [3.84, -9.37, 32.28], [1.61, -8.87, 32.28], [1.62, -8.87, 29.98], [3.83, -9.37, 29.95], [3.87, -9.35, 27.76], [1.62, -8.89, 27.64]], "relaxed_positions_A": [[1.91, -10.06, 6.84], [-0.01, -11.16, 8.25], [1.94, -7.81, 8.21], [3.88, -8.92, 9.71], [-0.02, -8.94, 9.74], [1.94, -10.03, 11.21], [3.85, -6.7, 11.21], [1.93, -7.81, 12.99], [0.0, -11.16, 12.99], [0.0, -8.93, 14.78], [3.86, -8.93, 14.78], [-1.93, -10.04, 16.26], [1.93, -10.04, 16.26], [1.93, -7.81, 17.73], [0.0, -11.16, 17.73], [3.86, -8.93, 19.53], [0.0, -8.93, 19.53], [1.94, -10.04, 21.33], [3.88, -6.7, 21.29], [-0.0, -11.17, 22.79], [1.97, -7.79, 22.77], [3.91, -8.9, 24.27], [-0.05, -8.91, 24.24], [1.96, -9.94, 25.52], [-0.03, -6.71, 6.84], [-1.94, -7.81, 8.25], [0.0, -4.46, 8.21], [1.95, -5.57, 9.71], [-1.96, -5.59, 9.74], [0.01, -6.69, 11.21], [1.92, -3.35, 11.21], [0.0, -4.46, 12.99], [-1.93, -7.81, 12.99], [-1.93, -5.58, 14.78], [1.93, -5.58, 14.78], [-3.86, -6.69, 16.26], [0.0, -6.69, 16.26], [0.0, -4.46, 17.73], [-1.93, -7.81, 17.73], [1.93, -5.58, 19.53], [-1.93, -5.58, 19.53], [0.01, -6.69, 21.3], [1.94, -3.34, 21.27], [-1.95, -7.82, 22.74], [0.03, -4.44, 22.75], [1.98, -5.55, 24.23], [-1.98, -5.6, 24.22], [0.03, -6.61, 25.47], [-1.96, -3.36, 6.84], [-3.87, -4.46, 8.25], [5.8, -14.5, 8.21], [0.01, -2.22, 9.71], [3.84, -15.63, 9.74], [-1.92, -3.34, 11.21], [7.72, -13.4, 11.21], [-1.93, -1.12, 12.99], [-3.86, -4.46, 12.99], [-3.86, -2.23, 14.78], [0.0, -2.23, 14.78], [-5.8, -3.35, 16.26], [-1.93, -3.35, 16.26], [-1.93, -1.12, 17.73], [-3.86, -4.46, 17.73], [0.0, -2.23, 19.53], [-3.86, -2.23, 19.53], [-1.93, -3.34, 21.3], [7.73, -13.37, 21.28], [-3.88, -4.47, 22.74], [5.83, -14.48, 22.77], [0.04, -2.21, 24.23], [-3.88, -2.28, 24.24], [-1.84, -3.36, 25.47], [3.84, -13.4, 6.84], [1.92, -14.51, 8.25], [3.87, -11.15, 8.21], [5.81, -12.27, 9.71], [1.91, -12.28, 9.74], [3.88, -13.38, 11.21], [5.78, -10.05, 11.21], [3.86, -11.16, 12.99], [1.93, -14.5, 12.99], [1.93, -12.27, 14.78], [5.8, -12.27, 14.78], [0.0, -13.39, 16.26], [3.86, -13.39, 16.26], [3.86, -11.16, 17.73], [1.93, -14.5, 17.73], [5.8, -12.27, 19.53], [1.93, -12.27, 19.53], [3.87, -13.38, 21.33], [0.01, -13.38, 21.3], [1.92, -14.5, 22.79], [3.9, -11.14, 22.8], [5.85, -12.24, 24.27], [1.92, -12.28, 24.26], [3.97, -13.43, 25.52], [-2.85, -7.87, 39.13], [-2.17, -5.7, 39.33], [-0.62, -8.38, 36.94], [-2.85, -7.87, 36.98], [-2.84, -7.87, 34.66], [2.28, -6.7, 34.66], [-0.62, -8.38, 32.37], [-2.84, -7.87, 32.37], [-2.84, -7.87, 30.11], [-0.62, -8.37, 30.06], [-0.63, -8.44, 27.9], [-2.83, -7.88, 27.78], [-4.39, -5.2, 39.13], [-3.71, -3.02, 39.33], [-2.17, -5.7, 36.94], [-4.39, -5.2, 36.98], [-4.39, -5.2, 34.66], [0.73, -4.02, 34.66], [-2.17, -5.7, 32.37], [-4.39, -5.2, 32.37], [-4.39, -5.2, 30.11], [-2.17, -5.7, 30.04], [-2.2, -5.72, 27.88], [-4.38, -5.18, 27.78], [1.79, -15.91, 39.13], [2.47, -13.73, 39.33], [-3.72, -3.02, 36.94], [1.79, -15.91, 36.98], [1.79, -15.91, 34.66], [-0.82, -1.35, 34.66], [-3.71, -3.02, 32.37], [1.79, -15.91, 32.37], [1.79, -15.91, 30.12], [-3.71, -3.02, 30.06], [-3.77, -3.0, 27.9], [1.78, -15.9, 27.79], [0.25, -13.23, 39.13], [0.92, -11.05, 39.33], [2.47, -13.73, 36.94], [0.25, -13.23, 36.98], [0.25, -13.23, 34.66], [5.37, -12.06, 34.66], [2.47, -13.73, 32.37], [0.25, -13.23, 32.37], [0.24, -13.24, 30.13], [2.47, -13.73, 30.1], [2.41, -13.73, 27.96], [0.23, -13.24, 27.8], [-1.3, -10.55, 39.13], [-0.62, -8.37, 39.33], [0.92, -11.05, 36.94], [-1.3, -10.55, 36.98], [-1.3, -10.55, 34.66], [3.82, -9.38, 34.66], [0.92, -11.05, 32.37], [-1.3, -10.55, 32.37], [-1.31, -10.55, 30.12], [0.92, -11.05, 30.1], [0.89, -11.11, 27.97], [-1.3, -10.56, 27.79], [0.05, -6.2, 39.13], [0.73, -4.02, 39.33], [2.27, -6.7, 36.94], [0.05, -6.2, 36.98], [0.05, -6.2, 34.66], [-0.62, -8.38, 34.66], [2.28, -6.7, 32.37], [0.05, -6.2, 32.37], [0.06, -6.2, 30.08], [2.27, -6.7, 30.05], [2.31, -6.68, 27.88], [0.05, -6.21, 27.74], [-1.49, -3.52, 39.13], [-0.82, -1.35, 39.33], [0.73, -4.03, 36.94], [-1.49, -3.52, 36.98], [-1.49, -3.52, 34.66], [-2.17, -5.7, 34.66], [0.73, -4.02, 32.37], [-1.49, -3.52, 32.37], [-1.49, -3.52, 30.08], [0.73, -4.03, 30.04], [0.76, -4.01, 27.88], [-1.5, -3.52, 27.74], [4.69, -14.23, 39.13], [5.37, -12.06, 39.33], [-0.82, -1.35, 36.94], [4.69, -14.23, 36.98], [4.69, -14.23, 34.66], [-3.71, -3.02, 34.66], [-0.82, -1.35, 32.37], [4.69, -14.23, 32.37], [4.69, -14.23, 30.09], [-0.82, -1.35, 30.05], [-0.78, -1.33, 27.88], [4.68, -14.22, 27.72], [3.14, -11.56, 39.13], [3.82, -9.38, 39.33], [5.37, -12.06, 36.94], [3.15, -11.56, 36.98], [3.15, -11.56, 34.66], [2.47, -13.73, 34.66], [5.37, -12.06, 32.37], [3.15, -11.56, 32.37], [3.15, -11.55, 30.1], [5.37, -12.06, 30.06], [5.4, -12.03, 27.89], [3.15, -11.55, 27.72], [1.6, -8.88, 39.13], [2.28, -6.7, 39.33], [3.82, -9.38, 36.94], [1.6, -8.88, 36.98], [1.6, -8.88, 34.66], [0.92, -11.05, 34.66], [3.82, -9.38, 32.37], [1.6, -8.88, 32.37], [1.6, -8.88, 30.09], [3.82, -9.38, 30.06], [3.86, -9.36, 27.89], [1.61, -8.89, 27.72]], "largest_force_eV_per_A": 0.025}, "notes_on_the_results": {"warnings": ["NaLuS₂'s bare levels, and so the dipole, are those of its partly filled plane, and may be far from a real surface's. So may the line-up, where the crystals hardly bond."]}, "run_times": ["structure search with the learned potential PET-MAD and D3 (216 atoms): 222 s on 16 vCPUs (AMD EPYC).", "r²SCAN+rVV10 potentials and edges of a bulk crystal in our DFT code (4 atoms): 4 s on 16 vCPUs (AMD EPYC).", "HSE06 band edges of a bulk crystal in our DFT code (4 atoms): 17 s on 16 vCPUs (AMD EPYC).", "r²SCAN+rVV10 relaxation of a slab in our DFT code, 2 runs (96 to 216 atoms): 288 to 16,538 s each on 16 vCPUs (AMD EPYC, Intel Xeon).", "r²SCAN+rVV10 single point of a slab in our DFT code (216 atoms): 2,448 s on 60 vCPUs (Intel Xeon).", "r²SCAN+rVV10 single point of a slab in our DFT code (96 atoms): 198 s on 16 vCPUs (AMD EPYC).", "r²SCAN+rVV10 relaxation of a slab in our DFT code (120 atoms): 128 s on 16 vCPUs (AMD EPYC).", "r²SCAN+rVV10 single point of a slab in our DFT code (120 atoms): 208 s on 16 vCPUs (Intel Xeon)."]}